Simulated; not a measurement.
{"series": "Adsorption of RuO4 on monoclinic HfO₂(-111)", "what_changes": "how the surface is ended", "about": "These values are gathered from the members' own records, and the series may have further members that aren't given here. A pair of members is compared in the methods that have both. The methods disagree on it if two put it in opposite orders, each by more than any stated margin, and it's otherwise too close to tell if one is within that margin. Signs are counted likewise. A percentage is null where the mean size is within the margin. Agreement between methods doesn't show that they're right.", "quantities": [{"quantity": "adsorption energy, in eV", "methods_and_checks": ["Plane-wave PAW DFT, with one adsorbate in a periodic slab's cell. A learned potential proposed the poses, r²SCAN+rVV10 relaxed the best, and the other functionals took its lowest structure, which they relaxed again on metals and left as it was elsewhere, so another form may be lower in them. Each value is for the lowest structure found in which the adsorbate stays whole, counted from the clean slab and the free adsorbate, and is negative for binding. A member that reacted in every start, or in effect in its lowest structure, is missing. Reactions weren't searched for and no barrier was calculated, so a member with no remark on a lower product may be only metastable too. Members can also differ in their cell, as each one's coverage shows, and unlike surfaces in their slab's thickness and in how fully they're ended."], "members": [{"member": "bare monoclinic HfO₂(-111)", "note": "0.8 per nm²; O bonded to the surface's Hf at 2.31 Å; its class is unchecked against measurements; its own record has a doubt", "r²SCAN+rVV10": -1.41, "rev-vdW-DF2": -1.04, "RPBE-D3": -0.59, "HSE06-D3": -1.08}, {"member": "chlorinated monoclinic HfO₂(-111), with 2.3 terminal Cl and 6.9 bridging Cl per nm²", "note": "0.8 per nm²; no bond to the surface; its class is unchecked against measurements", "r²SCAN+rVV10": -0.38, "rev-vdW-DF2": -0.28, "RPBE-D3": -0.36, "HSE06-D3": -0.47, "ωB97M-V": -0.39}, {"member": "fluorinated monoclinic HfO₂(-111), with 18.3 F per nm²", "note": "0.8 per nm²; O bonded to the surface's Hf at 2.33 Å, with 1 Hf–F bond of the slab opened; counted from a metastable form of the clean slab; its class is unchecked against measurements", "r²SCAN+rVV10": -0.7, "rev-vdW-DF2": -0.44, "RPBE-D3": -0.37, "HSE06-D3": -0.75, "ωB97M-V": -0.68}, {"member": "hydroxylated monoclinic HfO₂(-111), with 2.3 terminal OH and 2.3 bridging OH per nm²", "note": "0.8 per nm²; O bonded to the surface's Hf at 2.14 Å; its class is unchecked against measurements", "r²SCAN+rVV10": -1.52, "rev-vdW-DF2": -1.07, "RPBE-D3": -0.57, "HSE06-D3": -1.19, "ωB97M-V": -1.13}, {"member": "hydroxylated monoclinic HfO₂(-111), with 2.3 terminal OH, 2.3 bridging OH and 2.3 H₂O per nm²", "note": "0.8 per nm²; O bonded to the surface's Hf at 2.19 Å, hydrogen-bonded, with 1 O–H bond of the slab opened; its class is unchecked against measurements", "r²SCAN+rVV10": -1.01, "rev-vdW-DF2": -0.63, "RPBE-D3": -0.23, "HSE06-D3": -0.66, "ωB97M-V": -0.59}], "agreement": {"margin": 0.05, "all methods": {"on_each_member's_sign": {"agree": 5, "disagree": 0}, "on_each_pair's_order": {"agree": 6, "disagree": 2, "too_close_to_tell": 2}}, "rev-vdW-DF2 against r²SCAN+rVV10": {"on_each_member's_sign": {"agree": 5, "disagree": 0}, "on_each_pair's_order": {"agree": 9, "disagree": 0, "too_close_to_tell": 1}, "mean_difference": 0.312, "mean_absolute_difference_as_percent_of_the_mean_size": 31.1, "mean_absolute_difference_in_changes_between_members_as_percent_of_their_mean_size": 27.4}, "RPBE-D3 against r²SCAN+rVV10": {"on_each_member's_sign": {"agree": 5, "disagree": 0}, "on_each_pair's_order": {"agree": 6, "disagree": 2, "too_close_to_tell": 2}, "mean_difference": 0.58, "mean_absolute_difference_as_percent_of_the_mean_size": 57.8, "mean_absolute_difference_in_changes_between_members_as_percent_of_their_mean_size": 78.6}, "HSE06-D3 against r²SCAN+rVV10": {"on_each_member's_sign": {"agree": 5, "disagree": 0}, "on_each_pair's_order": {"agree": 9, "disagree": 1}, "mean_difference": 0.174, "mean_absolute_difference_as_percent_of_the_mean_size": 22.9, "mean_absolute_difference_in_changes_between_members_as_percent_of_their_mean_size": 42.1}, "ωB97M-V against r²SCAN+rVV10": {"on_each_member's_sign": {"agree": 4, "disagree": 0}, "on_each_pair's_order": {"agree": 5, "disagree": 1}, "mean_difference": 0.205, "mean_absolute_difference_as_percent_of_the_mean_size": 23.3, "mean_absolute_difference_in_changes_between_members_as_percent_of_their_mean_size": 44.5}}}]}